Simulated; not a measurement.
{"series": "Reactions of Rh(acac)(cod) in the gas: abstraction at C–H", "what_changes": "the other molecule", "about": "These values are gathered from the members' own records, and the series may have further members that aren't given here. A pair of members is compared in the methods that have both. The methods disagree on it if two put it in opposite orders, each by more than any stated margin, and it's otherwise too close to tell if one is within that margin. Signs are counted likewise. A percentage is null where the mean size is within the margin. Agreement between methods doesn't show that they're right.", "quantities": [{"quantity": "the reaction's enthalpy at 298 K, in kJ/mol", "methods_and_checks": ["Single points in def2-TZVPD in PySCF, on ωB97X-D3(BJ) structures (or in a few cases ωB97X-V's) that the learned potential OrbMol-v2 proposed, with harmonic thermal terms. Each is one reaction of free molecules in the gas, which was listed by rule, and the pair may react faster in another way. Against measurements on small molecules, ωB97M-V missed three of our five marks. Its reaction enthalpies are off by 7 kJ/mol on average (8%) in 27 cases with no transition metal, which passed, and by 20 (24%) in 14 with one, which missed. Its 16 rates of abstraction are off threefold on average, which passed. Its 12 other rates are off twentyfold, and their changes between like cases by 106%, which missed. The worst are its only two of transition metals: Ti(NMe2)4 with NH3 is ten million times too slow, for no known reason, and Fe(CO)4 with H2, which changes spin, 20,000 times too fast. Its 20 activation energies are off by 7 kJ/mol (42%), which missed. In that order CCSD(T), which lacks that Ti case, is off by 6%, 16%, elevenfold, eightfold and 21%. Four more cases have no calculated rate. Nearly all the rates are of silanes and germanes, and none is of Mo, W, Ru, Rh or Ir, nor of an exchange between centres, a silylation, an addition to an oxo or a transfer of O."], "members": [{"member": "Rh(acac)(cod) + CH3 → Rh(CH3C(O)CHC(CH2)O)(cod) + CH4 (acac is acetylacetonate, C5H7O2) (cod is 1,5-cyclooctadiene, C8H12)", "ωB97M-V": -43.1, "PW6B95-D3(BJ)": -51.9, "PBE0-D3(BJ)": -47.1, "r²SCAN-D4": -49.1}, {"member": "Rh(acac)(cod) + CH3 → Rh(cyclo[CH2CH2CHCHCH2CHCHCH])(acac) + CH4 (acac is acetylacetonate, C5H7O2) (cod is 1,5-cyclooctadiene, C8H12)", "ωB97M-V": -69.5, "PW6B95-D3(BJ)": -78.9, "PBE0-D3(BJ)": -68.5, "r²SCAN-D4": -67.1}, {"member": "Rh(acac)(cod) + H → Rh(CH3C(O)CHC(CH2)O)(cod) + H2 (acac is acetylacetonate, C5H7O2) (cod is 1,5-cyclooctadiene, C8H12)", "ωB97M-V": -35.5, "PW6B95-D3(BJ)": -43.7, "PBE0-D3(BJ)": -36.0, "r²SCAN-D4": -57.9}, {"member": "Rh(acac)(cod) + H → Rh(cyclo[CH2CH2CHCHCH2CHCHCH])(acac) + H2 (acac is acetylacetonate, C5H7O2) (cod is 1,5-cyclooctadiene, C8H12)", "ωB97M-V": -61.9, "PW6B95-D3(BJ)": -70.6, "PBE0-D3(BJ)": -57.4, "r²SCAN-D4": -75.9}, {"member": "Rh(acac)(cod) + OH → Rh(CH3C(O)CHC(CH2)O)(cod) + H2O (acac is acetylacetonate, C5H7O2) (cod is 1,5-cyclooctadiene, C8H12)", "note": "Its own record has doubts.", "ωB97M-V": -94.0, "PW6B95-D3(BJ)": -99.1, "PBE0-D3(BJ)": -98.9, "r²SCAN-D4": -107.5}, {"member": "Rh(acac)(cod) + OH → Rh(cyclo[CH2CH2CHCHCH2CHCHCH])(acac) + H2O (acac is acetylacetonate, C5H7O2) (cod is 1,5-cyclooctadiene, C8H12)", "note": "Its own record has doubts.", "ωB97M-V": -120.4, "PW6B95-D3(BJ)": -126.1, "PBE0-D3(BJ)": -120.3, "r²SCAN-D4": -125.5}], "agreement": {"margin": 4.0, "all methods": {"on_each_member's_sign": {"agree": 6, "disagree": 0}, "on_each_pair's_order": {"agree": 13, "disagree": 2}}, "PW6B95-D3(BJ) against ωB97M-V": {"on_each_member's_sign": {"agree": 6, "disagree": 0}, "on_each_pair's_order": {"agree": 15, "disagree": 0}, "mean_difference": -7.65, "mean_absolute_difference_as_percent_of_the_mean_size": 10.8, "mean_absolute_difference_in_changes_between_members_as_percent_of_their_mean_size": 5.4}, "PBE0-D3(BJ) against ωB97M-V": {"on_each_member's_sign": {"agree": 6, "disagree": 0}, "on_each_pair's_order": {"agree": 15, "disagree": 0}, "mean_difference": -0.633, "mean_absolute_difference_as_percent_of_the_mean_size": 3.5, "mean_absolute_difference_in_changes_between_members_as_percent_of_their_mean_size": 10.7}, "r²SCAN-D4 against ωB97M-V": {"on_each_member's_sign": {"agree": 6, "disagree": 0}, "on_each_pair's_order": {"agree": 13, "disagree": 2}, "mean_difference": -9.77, "mean_absolute_difference_as_percent_of_the_mean_size": 14.9, "mean_absolute_difference_in_changes_between_members_as_percent_of_their_mean_size": 27.1}}}, {"quantity": "the enthalpy of the fastest path's highest saddle over the free reactants at 298 K, in kJ/mol", "methods_and_checks": ["Single points in def2-TZVPD in PySCF, on ωB97X-D3(BJ) structures (or in a few cases ωB97X-V's) that the learned potential OrbMol-v2 proposed, with harmonic thermal terms. Each is one reaction of free molecules in the gas, which was listed by rule, and the pair may react faster in another way. Against measurements on small molecules, ωB97M-V missed three of our five marks. Its reaction enthalpies are off by 7 kJ/mol on average (8%) in 27 cases with no transition metal, which passed, and by 20 (24%) in 14 with one, which missed. Its 16 rates of abstraction are off threefold on average, which passed. Its 12 other rates are off twentyfold, and their changes between like cases by 106%, which missed. The worst are its only two of transition metals: Ti(NMe2)4 with NH3 is ten million times too slow, for no known reason, and Fe(CO)4 with H2, which changes spin, 20,000 times too fast. Its 20 activation energies are off by 7 kJ/mol (42%), which missed. In that order CCSD(T), which lacks that Ti case, is off by 6%, 16%, elevenfold, eightfold and 21%. Four more cases have no calculated rate. Nearly all the rates are of silanes and germanes, and none is of Mo, W, Ru, Rh or Ir, nor of an exchange between centres, a silylation, an addition to an oxo or a transfer of O."], "members": [{"member": "Rh(acac)(cod) + CH3 → Rh(CH3C(O)CHC(CH2)O)(cod) + CH4 (acac is acetylacetonate, C5H7O2) (cod is 1,5-cyclooctadiene, C8H12)", "ωB97M-V": 40.6, "PW6B95-D3(BJ)": 29.2, "PBE0-D3(BJ)": 23.7, "r²SCAN-D4": 21.8}, {"member": "Rh(acac)(cod) + CH3 → Rh(cyclo[CH2CH2CHCHCH2CHCHCH])(acac) + CH4 (acac is acetylacetonate, C5H7O2) (cod is 1,5-cyclooctadiene, C8H12)", "ωB97M-V": 34.5, "PW6B95-D3(BJ)": 22.5, "PBE0-D3(BJ)": 17.8, "r²SCAN-D4": 15.3}, {"member": "Rh(acac)(cod) + H → Rh(CH3C(O)CHC(CH2)O)(cod) + H2 (acac is acetylacetonate, C5H7O2) (cod is 1,5-cyclooctadiene, C8H12)", "ωB97M-V": 29.3, "PW6B95-D3(BJ)": 18.3, "PBE0-D3(BJ)": 14.4, "r²SCAN-D4": -3.6}, {"member": "Rh(acac)(cod) + H → Rh(cyclo[CH2CH2CHCHCH2CHCHCH])(acac) + H2 (acac is acetylacetonate, C5H7O2) (cod is 1,5-cyclooctadiene, C8H12)", "ωB97M-V": 16.2, "PW6B95-D3(BJ)": 5.1, "PBE0-D3(BJ)": 1.1, "r²SCAN-D4": -16.9}, {"member": "Rh(acac)(cod) + OH → Rh(CH3C(O)CHC(CH2)O)(cod) + H2O (acac is acetylacetonate, C5H7O2) (cod is 1,5-cyclooctadiene, C8H12)", "note": "Its own record has doubts.", "ωB97M-V": -20.3, "PW6B95-D3(BJ)": -13.8, "PBE0-D3(BJ)": -18.4, "r²SCAN-D4": -40.5}, {"member": "Rh(acac)(cod) + OH → Rh(cyclo[CH2CH2CHCHCH2CHCHCH])(acac) + H2O (acac is acetylacetonate, C5H7O2) (cod is 1,5-cyclooctadiene, C8H12)", "note": "Its own record has doubts.", "ωB97M-V": -31.6, "PW6B95-D3(BJ)": -29.5, "PBE0-D3(BJ)": -32.8, "r²SCAN-D4": -54.3}], "agreement": {"margin": 4.0, "all methods": {"on_each_member's_sign": {"agree": 4, "disagree": 1, "too_close_to_tell": 1}, "on_each_pair's_order": {"agree": 14, "disagree": 0, "too_close_to_tell": 1}}, "PW6B95-D3(BJ) against ωB97M-V": {"on_each_member's_sign": {"agree": 6, "disagree": 0}, "on_each_pair's_order": {"agree": 15, "disagree": 0}, "mean_difference": -6.15, "mean_absolute_difference_as_percent_of_the_mean_size": 31.4, "mean_absolute_difference_in_changes_between_members_as_percent_of_their_mean_size": 24.7}, "PBE0-D3(BJ) against ωB97M-V": {"on_each_member's_sign": {"agree": 5, "disagree": 0, "too_close_to_tell": 1}, "on_each_pair's_order": {"agree": 14, "disagree": 0, "too_close_to_tell": 1}, "mean_difference": -10.5, "mean_absolute_difference_as_percent_of_the_mean_size": 38.7, "mean_absolute_difference_in_changes_between_members_as_percent_of_their_mean_size": 26.1}, "r²SCAN-D4 against ωB97M-V": {"on_each_member's_sign": {"agree": 4, "disagree": 1, "too_close_to_tell": 1}, "on_each_pair's_order": {"agree": 15, "disagree": 0}, "mean_difference": -24.5, "mean_absolute_difference_as_percent_of_the_mean_size": 85.2, "mean_absolute_difference_in_changes_between_members_as_percent_of_their_mean_size": 21.4}}}]}